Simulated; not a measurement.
{"material": "Pm-3m NbIr₃(100) on P-4m2 AlInAs₂(001) [zincblende (100)]", "family": "metals on semiconductors and insulators", "design": {"substrate": "AlInAs2", "film": "NbIr3", "fit": 1}, "method": "One abrupt interface between two stoichiometric slabs in vacuum, at 0 K, with the film strained to the substrate. Indices are on the axes of each space group's standard setting. Each crystal was relaxed beforehand in r²SCAN+rVV10 in VASP. The learned potential PET-MAD ranked its faces and endings, and with D3 chose the arrangement, and but for magnetic metals and some other magnets set the film's thinning and inner displacements and each slab's far face, which DFT holds as they are. r²SCAN+rVV10 in our DFT code (PAW, 480 eV, dipole correction) relaxed up to 6 Å on each side of the interface, and the same atoms of each slab alone, for up to three pairs of endings. The values are those of the pair with the highest work of separation less the cost of its two cuts, which is the potential's less what the bare slabs gain in DFT. Band edges are those of the unstrained bulk crystals in HSE06, plus any spin–orbit shift from r²SCAN in VASP, lined up by the atoms' potentials in each slab's middle, and followed to the interface along any field there.", "check_against_measurements": {"summary": "The barriers were compared with published measurements on 249 pairs, whatever face was measured and with a pair's two barriers related by its measured gap, and were 0.45 eV off for electrons and 0.53 for holes (root mean square), with the largest misses on wide gaps. Their differences between two substrates under one metal beat predicting none, though for electrons only narrowly without the gaps of over 5 eV, but those between two metals on one substrate didn't: they were 0.44 eV off against 0.38, though 70% of those measured at 0.2 eV or more had the right sign. The works were compared with those of 62 pairs, mostly from liquid drops on ceramics or glass and then raised by 28% (the median by which the solid metals' calculated surface energies exceed their liquids' measured surface tensions), and were 0.76 J/m² too high on average, most of all on nitrides, SiC and diamond, and their differences were worse than predicting none (1.04 against 0.54 J/m²). The dipole is unchecked. Where two metals' barriers were calculated to differ by 0.65 eV or more, the measured difference was typically a third of that, so a ranking of metals is the calculation's, and may not hold in real contacts. The 25 electron barriers that were calculated at 0.6 eV or less, with 1.5 eV or more for holes, were 0.5 eV too low on average. About a fifth of the library was added after this comparison: most of its magnets, ordered alloys and semimetals, every crystal of over 24 atoms, and those with Pr, Nd or a noble gas. Eleven electron barriers with those metals, seven of them Cr's, were then 0.77 eV off, or 0.43 without Cr on BN, which was 2.2 eV too low. Three more were stopped unfinished.", "properties": {"electron barrier": {"bar": "missed, with an error in a change of substrate of 0.63 eV, against a bar of 0.40 and 1.31 for predicting no change", "least_change_taken_as_resolved": "0.65 eV"}, "hole barrier": {"bar": "missed, with an error in a change of substrate of 0.80 eV, against a bar of 0.40 and 1.71 for predicting no change", "least_change_taken_as_resolved": "0.8 eV"}}, "failed": {"a barrier's change between two metals on one substrate": "an error of 0.44 eV, against a bar of 0.40 and 0.38 for predicting no change", "work of separation": "an error in a change of 1.04 J/m², against a bar of 0.45 and 0.54 for predicting no change"}}, "warnings": ["AlInAs₂'s bare levels, and so the dipole, are those of its partly filled plane, and may be far from a real surface's.", "AlInAs₂ is a small ordered cell, which stands for a crystal whose mixed atoms are usually disordered. Its gap and band edges may differ from a random one's by a few tenths of an eV.", "Nothing tests whether the two crystals would react, or whether this interface could be grown. Other faces, endings or oxygen contents can give very different values."], "caution": "Some of these results are doubtful; see the notes after them.", "substrate": {"formula": "AlInAs2", "space_group": "P-4m2", "lattice_lengths_A": [4.14, 4.14, 5.898], "face": "(001)", "cells_in_the_ending": 2, "outer_planes_before_relaxing": "In, As₂ at 1.6 Å, Al₂ at 2.9 Å", "hse06_gap_eV": 1.4, "r2scan_rvv10_gap_without_spin_orbit_coupling_eV": 1.22, "spin_orbit_coupling_included": true, "bare_ionisation_energy_eV": 4.91, "bare_electron_affinity_eV": 3.52}, "film": {"formula": "NbIr3", "space_group": "Pm-3m", "lattice_lengths_A": [3.888, 3.888, 3.888], "face": "(100)", "cells_in_the_ending": 1, "outer_planes_before_relaxing": "Ir₂, NbIr at 1.9 Å", "note": "The lattice lengths are the unstrained crystal's, and the bare levels the strained film's.", "bare_work_function_eV": 5.06}, "fit": "5 cells of NbIr₃(100) on 4 of AlInAs₂(001), with [02-1] along [010], in 68.6 Å² and 124 atoms; the film is strained by −4.8% and −4.8% in the plane and +3.4% along its normal", "values": {"electron_barrier_eV": 0.63, "hole_barrier_eV": 0.77, "work_of_separation_J_per_m2": 2.52, "shortest_distance_across_A": 2.45, "interface_dipole_eV": 0.91}, "standard_errors": {}, "definitions": {"electron_barrier_eV": "The substrate's conduction edge less the Fermi level.", "hole_barrier_eV": "The Fermi level less the substrate's valence edge.", "work_of_separation_J_per_m2": "The energy to part the interface into two relaxed slabs, with the film still strained.", "shortest_distance_across_A": "The shortest distance between an atom of the substrate and one of the film.", "interface_dipole_eV": "How far joining raises the film's levels against the substrate's, from where a common vacuum level puts them."}, "search": ["the learned potential PET-MAD, with D3's dispersion, relaxed 32 placings of 2 pairs of endings, and has a work of separation of 2.57 J/m² for this one", "AlInAs₂(001) is made neutral by a partly filled outer plane, and ends, before relaxing and in 2 cells of its face, in In, As₂ at 1.6 Å, Al₂ at 2.9 Å", "NbIr₃ ends, before relaxing and in one cell of its face, in Ir₂, NbIr at 1.9 Å", "AlInAs₂'s indices are on its ordered cell's axes, and its (001) is the (100) face of its parent zincblende"], "other_endings": ["in the same DFT with NbIr₃ ending in NbIr, Ir₂ at 1.9 Å, which ranks 0.38 J/m² behind: electron barrier 0.61 eV, hole barrier 0.79 eV, dipole +0.89 eV and work of separation 2.13 J/m² (its joined cell's furthest atom, of As, moved 1.90 Å; less sure, for a rearranged joined cell)"], "bonding": "shortest distance across 2.45 Å (Ir–As, the film's atom first); contacts within 1.17 times their covalent radii and 0.7 Å of both atoms' shortest: Ir–As 17.5 per nm² at 2.45–2.60 Å, Ir–In 11.7 per nm² at 2.76–2.90 Å", "structure": {"cell_A": [[0.0, 8.28, 0.0], [-8.28, 0.0, 0.0], [0.0, 0.0, 46.08]], "symbols": "In As As Al Al As As In In As As Al Al As As In In As As Al Al As As In In As As Al Al As As In In As As Al Al As As In In As As Al Al As As In In As As Al Al As As In In As As Al Al As As In Nb Ir Ir Ir Nb Ir Ir Ir Nb Ir Ir Ir Nb Ir Ir Ir Nb Ir Ir Ir Nb Ir Ir Ir Nb Ir Ir Ir Nb Ir Ir Ir Nb Ir Ir Ir Nb Ir Ir Ir Nb Ir Ir Ir Nb Ir Ir Ir Nb Ir Ir Ir Nb Ir Ir Ir Nb Ir Ir Ir", "substrate_atoms": 64, "positions_from_the_learned_potential_A": [[-0.0, 0.01, 6.54], [-8.28, 5.82, 6.74], [-0.0, 2.47, 6.74], [-6.21, 2.07, 8.17], [-6.21, 6.21, 8.17], [-6.19, 4.14, 9.54], [-2.09, 4.14, 9.54], [0.0, 0.0, 11.14], [0.0, 4.14, 11.14], [0.0, 6.21, 12.74], [0.0, 2.07, 12.74], [-6.21, 2.07, 14.09], [-6.21, 6.21, 14.09], [-6.21, 4.14, 15.43], [-2.07, 4.14, 15.43], [0.0, 0.0, 17.04], [0.0, 4.14, 17.04], [0.0, 6.21, 18.64], [0.0, 2.07, 18.64], [-6.21, 2.07, 19.98], [-6.21, 6.21, 19.98], [-6.21, 4.14, 21.33], [-2.07, 4.14, 21.33], [0.0, 0.0, 22.93], [0.0, 4.14, 22.93], [-8.26, 6.23, 24.5], [-8.22, 2.03, 24.58], [-6.15, 2.09, 26.03], [-6.18, 6.24, 25.85], [-4.58, 3.44, 27.82], [-1.76, 4.0, 27.31], [-7.25, 4.32, 27.36], [-4.14, 4.15, 6.54], [-4.14, 1.68, 6.74], [-4.14, 6.61, 6.74], [-2.07, 6.21, 8.17], [-2.07, 2.07, 8.17], [-2.05, 8.28, 9.54], [-6.23, 8.28, 9.54], [-4.14, 4.14, 11.14], [-4.14, 0.0, 11.14], [-4.14, 2.07, 12.74], [-4.14, 6.21, 12.74], [-2.07, 6.21, 14.09], [-2.07, 2.07, 14.09], [-2.07, 0.0, 15.43], [-6.21, 0.0, 15.43], [-4.14, 4.14, 17.04], [-4.14, 0.0, 17.04], [-4.14, 2.07, 18.64], [-4.14, 6.21, 18.64], [-2.07, 6.21, 19.98], [-2.07, 2.07, 19.98], [-2.07, 0.0, 21.33], [-6.21, 0.0, 21.33], [-4.14, 4.14, 22.93], [-4.14, 0.0, 22.93], [-4.18, 2.1, 24.5], [-4.04, 6.18, 24.63], [-1.93, 6.16, 26.05], [-2.08, 2.08, 25.79], [-0.49, 7.58, 27.85], [-5.91, 8.23, 27.31], [-3.15, 0.19, 27.32], [-7.96, 1.83, 39.54], [-5.48, 1.0, 39.43], [-6.31, 2.65, 37.48], [-7.14, 0.17, 37.48], [-7.96, 1.83, 35.45], [-5.48, 1.0, 35.48], [-6.31, 2.65, 33.48], [-7.14, 0.17, 33.48], [-7.98, 1.82, 31.44], [-5.47, 0.99, 31.46], [-6.32, 2.63, 29.5], [-7.11, 0.18, 29.46], [-4.65, 3.48, 39.54], [-2.17, 2.66, 39.43], [-3.0, 4.31, 37.48], [-3.82, 1.83, 37.48], [-4.65, 3.48, 35.45], [-2.17, 2.66, 35.48], [-3.0, 4.31, 33.48], [-3.82, 1.83, 33.48], [-4.67, 3.49, 31.41], [-2.18, 2.68, 31.46], [-2.97, 4.36, 29.47], [-3.8, 1.82, 29.54], [-6.3, 6.79, 39.54], [-3.82, 5.97, 39.43], [-4.65, 7.62, 37.48], [-5.48, 5.14, 37.48], [-6.31, 6.8, 35.45], [-3.83, 5.97, 35.48], [-4.65, 7.62, 33.48], [-5.48, 5.14, 33.48], [-6.32, 6.8, 31.44], [-3.84, 5.96, 31.47], [-4.65, 7.6, 29.49], [-5.47, 5.14, 29.49], [-2.99, 0.17, 39.54], [-0.51, 7.62, 39.43], [-1.34, 1.0, 37.48], [-2.17, 6.79, 37.48], [-2.99, 0.17, 35.45], [-0.51, 7.62, 35.48], [-1.34, 1.0, 33.47], [-2.17, 6.8, 33.48], [-2.97, 0.15, 31.43], [-0.5, 7.63, 31.45], [-1.35, 1.03, 29.51], [-2.2, 6.79, 29.5], [-1.34, 5.14, 39.54], [-7.13, 4.31, 39.43], [-7.96, 5.97, 37.48], [-0.51, 3.48, 37.48], [-1.34, 5.14, 35.45], [-7.14, 4.31, 35.48], [-7.96, 5.97, 33.47], [-0.51, 3.49, 33.48], [-1.32, 5.15, 31.44], [-7.13, 4.29, 31.47], [-7.95, 5.95, 29.53], [-0.51, 3.48, 29.49]], "relaxed_positions_A": [[-0.0, 0.01, 6.54], [-8.28, 5.82, 6.74], [-0.0, 2.47, 6.74], [-6.21, 2.07, 8.17], [-6.21, 6.21, 8.17], [-6.19, 4.14, 9.54], [-2.09, 4.14, 9.54], [0.0, 0.0, 11.14], [0.0, 4.14, 11.14], [0.0, 6.21, 12.74], [0.0, 2.07, 12.74], [-6.21, 2.07, 14.09], [-6.21, 6.21, 14.09], [-6.21, 4.14, 15.43], [-2.07, 4.14, 15.43], [0.0, 0.0, 17.04], [0.0, 4.14, 17.04], [0.0, 6.21, 18.64], [0.0, 2.07, 18.64], [-6.21, 2.07, 19.98], [-6.21, 6.21, 19.98], [-6.21, 4.14, 21.33], [-2.07, 4.14, 21.33], [0.0, 0.0, 22.93], [0.0, 4.14, 22.93], [-8.26, 6.23, 24.48], [-8.19, 2.04, 24.57], [-6.11, 2.1, 26.03], [-6.2, 6.24, 25.85], [-4.58, 3.41, 27.85], [-1.75, 4.02, 27.31], [-7.25, 4.33, 27.43], [-4.14, 4.15, 6.54], [-4.14, 1.68, 6.74], [-4.14, 6.61, 6.74], [-2.07, 6.21, 8.17], [-2.07, 2.07, 8.17], [-2.05, 8.28, 9.54], [-6.23, 8.28, 9.54], [-4.14, 4.14, 11.14], [-4.14, 0.0, 11.14], [-4.14, 2.07, 12.74], [-4.14, 6.21, 12.74], [-2.07, 6.21, 14.09], [-2.07, 2.07, 14.09], [-2.07, 0.0, 15.43], [-6.21, 0.0, 15.43], [-4.14, 4.14, 17.04], [-4.14, 0.0, 17.04], [-4.14, 2.07, 18.64], [-4.14, 6.21, 18.64], [-2.07, 6.21, 19.98], [-2.07, 2.07, 19.98], [-2.07, 0.0, 21.33], [-6.21, 0.0, 21.33], [-4.14, 4.14, 22.93], [-4.14, 0.0, 22.93], [-4.16, 2.09, 24.48], [-4.05, 6.18, 24.61], [-1.93, 6.19, 26.02], [-2.05, 2.07, 25.78], [-0.48, 7.59, 27.89], [-5.89, 8.23, 27.33], [-3.12, 0.21, 27.38], [-7.98, 1.83, 39.63], [-5.49, 1.0, 39.52], [-6.32, 2.66, 37.57], [-7.15, 0.17, 37.57], [-7.98, 1.83, 35.54], [-5.5, 1.0, 35.57], [-6.31, 2.66, 33.54], [-7.15, 0.17, 33.54], [-7.99, 1.83, 31.47], [-5.47, 1.01, 31.53], [-6.33, 2.65, 29.55], [-7.13, 0.18, 29.5], [-4.66, 3.49, 39.63], [-2.18, 2.66, 39.52], [-3.01, 4.31, 37.57], [-3.84, 1.83, 37.57], [-4.66, 3.49, 35.54], [-2.18, 2.66, 35.57], [-3.02, 4.32, 33.56], [-3.84, 1.83, 33.54], [-4.67, 3.5, 31.48], [-2.19, 2.67, 31.52], [-2.97, 4.36, 29.48], [-3.84, 1.83, 29.56], [-6.32, 6.8, 39.63], [-3.84, 5.97, 39.52], [-4.67, 7.62, 37.57], [-5.49, 5.14, 37.57], [-6.32, 6.8, 35.54], [-3.84, 5.97, 35.57], [-4.66, 7.63, 33.54], [-5.5, 5.14, 33.55], [-6.33, 6.82, 31.46], [-3.85, 5.96, 31.53], [-4.68, 7.6, 29.53], [-5.49, 5.14, 29.53], [-3.01, 0.17, 39.63], [-0.53, 7.63, 39.52], [-1.35, 1.0, 37.57], [-2.18, 6.8, 37.57], [-3.01, 0.17, 35.54], [-0.53, 7.63, 35.57], [-1.36, 1.0, 33.54], [-2.18, 6.79, 33.55], [-2.99, 0.15, 31.5], [-0.52, 7.63, 31.52], [-1.37, 1.01, 29.55], [-2.22, 6.8, 29.54], [-1.35, 5.14, 39.63], [-7.15, 4.31, 39.52], [-7.98, 5.97, 37.57], [-0.53, 3.48, 37.57], [-1.35, 5.14, 35.54], [-7.15, 4.31, 35.57], [-7.98, 5.97, 33.53], [-0.52, 3.49, 33.53], [-1.34, 5.14, 31.48], [-7.14, 4.31, 31.52], [-7.98, 5.96, 29.56], [-0.53, 3.48, 29.54]], "largest_force_eV_per_A": 0.025}, "notes_on_the_results": {"known_limit": "Under AlInAs₂(001), the ordered cell's planes have unlike shares of its two mixed elements, where a random alloy's are alike. So the bare levels and the values there belong to that ordering and ending, and needn't be the alloy's. Against measurements of liquid metals on crystals with a gap, this method's works of separation did worse than predicting no change. They are those of ideal, clean faces, and can be many times the measured ones, above all on diamond, SiC and nitrides. ", "warnings": ["The joined cell has rearranged, moving an atom of As in AlInAs₂ by 1.9 Å, and another search could end elsewhere."]}, "run_times": ["structure search with the learned potential PET-MAD and D3 (124 atoms): 225 s on 16 vCPUs (AMD EPYC).", "r²SCAN+rVV10 potentials and edges of a bulk crystal in our DFT code (4 atoms): 4 s on 16 vCPUs (AMD EPYC).", "HSE06 band edges of a bulk crystal in our DFT code (4 atoms): 7 s on 16 vCPUs (AMD EPYC).", "r²SCAN+rVV10 relaxation of a slab in our DFT code, 5 runs (60 to 124 atoms): 52 to 488 s each on 16 vCPUs (AMD EPYC, Intel Xeon).", "r²SCAN+rVV10 single point of a slab in our DFT code, 5 runs (60 to 124 atoms): 61 to 395 s each on 16 vCPUs (AMD EPYC)."]}